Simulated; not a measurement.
{"formula": "Mg2HfPd3", "space_group": "Cmmm", "property": "Bader charges", "method": {"name": "r²SCAN, with Bader's analysis of the density", "program": "our DFT code", "known_error": "In our tests on over 100 crystals, our DFT code's and VASP's mean charges of an element differed by 0.01 e in the median, and by about 0.3 e at most, in perchlorates, where our DFT code's match a calculation with all the electrons."}, "notes": ["Sites are numbered by element in the order of the structure's list, and are given only where an element's atoms differ by 0.05 e or more.", "A Bader charge is not an oxidation state: in a salt it's usually smaller, and in an alloy it also counts how the atoms share the space.", "Our own script averages the atoms' charges, and gives any maximum of the density on a bond between two like atoms of a non-metal or metalloid to those atoms.", "Electrons between the atoms, as in an electride, count as an atom's unless the density has a maximum there.", "The values leave out spin–orbit coupling."], "caution": "The crystal's structure or ground state is in some doubt; see the notes after the results.", "values": {"mean_charges_e": {"Mg": 1.58, "Hf": 1.72, "Pd": -1.62}, "charges_of_unlike_sites_e": {"Pd1": -1.68, "Pd2": -1.6}, "mean_basin_volumes_Å3": {"Mg": 5.7, "Hf": 13.4, "Pd": 25.2}}, "structure": {"cell": {"a": 4.604, "b": 13.769, "c": 6.351}, "sites": [["Mg", "2a", 0, 0, 0], ["Mg", "2d", 0, 0, 0.5], ["Mg", "4i", 0, 0.3308, 0], ["Hf", "4j", 0, 0.3391, 0.5], ["Pd", "4l", 0, 0.5, 0.242], ["Pd", "8n", 0, 0.1701, 0.2562]], "relaxed_in": "r²SCAN", "starting_structure": "a guess, made by putting other elements into another crystal's structure, and relaxing or resizing it with learned potentials"}, "ground_state": {"method": "r²SCAN", "program": "our DFT code", "energy_above_hull_meV_per_atom": 0, "magnetic_order": "none"}, "notes_on_the_results": {"notes": ["The remaining notes are on the crystal's structure and ground state.", "Learned potentials relaxed some other structures of this formula and put them higher, and DFT didn't calculate them, so one may still be lower."]}, "run_times": {"this_property": ["Our DFT code, r²SCAN single point with Bader charges (12 atoms, 432 k-points): 85 s on 4 vCPUs (Intel Xeon)."]}}